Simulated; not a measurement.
{"material": "amorphous Si₆₇Sr₁₆Ta₁₀Ti₇ oxynitride with 23% N", "family": "silicate, aluminate and oxynitride glasses", "design": {"Al": 0, "Mg": 0, "Sr": 16, "La": 0, "Y": 0, "Sc": 0, "Ta": 10, "Ti": 7, "nitrogen": 23}, "nominal_atomic_percent": {"Si": 24.86, "Sr": 5.94, "Ta": 3.71, "Ti": 2.6, "O": 48.43, "N": 14.47}, "method": "One small cell of this glass, which a learned potential quenched from the melt. r²SCAN in the DFT code relaxed the atoms without spin, in a cell whose volume the potential had set, and HSE06 was run on the result. A gap lies between a cell's highest filled and lowest empty levels at Γ, so tail and defect states count. The formation energy is from the elements' crystals and O₂ and N₂ molecules, with no correction. The quench is many orders of magnitude faster than any real melt's, and the glass has no hydrogen or pores, so a deposited film may be denser or lighter. This composition may crystallise, unmix or lose nitrogen when it is really melted.", "check_against_measurements": "None of these values has been checked against measurements.", "atoms_in_the_cell": {"N": 11, "O": 38, "Si": 19, "Sr": 5, "Ta": 3, "Ti": 2}, "shows_crystalline_order": false, "formation_energy_ev_per_atom": -2.552, "r2scan_gap_ev": 2.795, "hse06_gap_ev": 3.874, "relaxation": {"converged": true, "steps": 7, "energy_change_ev": -0.23, "largest_force_left_ev_per_angstrom": 0.046}, "structure_from_the_learned_potential": {"cubic_cell_side_angstrom": 10.341, "positions_angstrom": {"N": [[4.671, 4.05, 3.325], [6.774, 2.008, 0.473], [8.271, 0.249, 9.994], [8.489, 8.4, 3.115], [7.573, 6.169, 7.015], [5.915, 2.473, 5.706], [3.18, 3.438, 5.221], [2.629, 0.067, 1.473], [10.26, 9.237, 0.918], [7.644, 6.073, 1.805], [7.139, 5.221, 9.569]], "O": [[8.716, 1.883, 5.123], [7.149, 2.929, 2.98], [1.081, 7.415, 8.095], [3.601, 8.27, 9.923], [5.657, 8.331, 8.024], [5.381, 3.34, 8.361], [6.974, 10.164, 4.73], [6.699, 1.177, 7.985], [5.926, 7.477, 0.271], [4.648, 1.414, 2.59], [1.126, 9.589, 6.287], [8.398, 7.714, 9.927], [4.802, 5.796, 8.462], [8.51, 0.608, 2.337], [1.716, 9.761, 9.002], [5.374, 5.082, 5.729], [0.42, 3.264, 5.827], [1.911, 3.272, 2.618], [1.849, 5.029, 7.588], [1.626, 2.201, 8.1], [9.71, 9.328, 8.321], [0.199, 10.103, 3.677], [7.866, 3.491, 7.577], [10.327, 6.269, 2.723], [4.585, 9.13, 3.127], [2.495, 5.645, 3.54], [8.714, 8.28, 5.718], [9.657, 2.442, 0.921], [2.723, 0.05, 4.261], [1.512, 7.947, 4.219], [3.988, 7.49, 6.136], [2.125, 7.43, 1.675], [9.696, 5.263, 8.52], [6.34, 7.708, 4.949], [10.21, 6.187, 6.174], [5.499, 10.067, 9.881], [8.441, 5.945, 4.366], [4.915, 4.183, 0.488]], "Si": [[1.377, 9.509, 4.631], [8.101, 5.061, 8.169], [9.164, 9.151, 9.899], [8.681, 6.636, 5.849], [4.853, 3.707, 5.064], [3.677, 0.053, 2.798], [5.52, 4.642, 9.366], [9.515, 9.628, 2.471], [1.496, 6.826, 3.038], [0.555, 5.951, 7.619], [6.435, 2.674, 7.329], [6.692, 0.768, 9.602], [7.594, 8.679, 4.586], [0.899, 8.992, 7.828], [8.394, 1.474, 0.912], [7.362, 6.612, 0.269], [2.918, 4.025, 3.599], [8.705, 6.683, 2.892], [5.151, 8.492, 9.568]], "Sr": [[9.843, 3.505, 3.502], [4.752, 9.723, 5.756], [9.653, 1.541, 7.319], [1.645, 2.208, 0.329], [5.154, 6.797, 2.873]], "Ta": [[2.021, 8.997, 0.481], [5.586, 2.923, 1.887], [5.434, 6.662, 6.834]], "Ti": [[1.896, 3.382, 6.732], [7.218, 1.66, 4.4]]}}, "structure_relaxed_by_dft": {"cubic_cell_side_angstrom": 10.341, "positions_angstrom": {"N": [[4.694, 4.089, 3.329], [6.757, 2.005, 0.491], [8.252, 0.234, 10.012], [8.462, 8.397, 3.117], [7.585, 6.153, 6.996], [5.947, 2.472, 5.699], [3.189, 3.385, 5.202], [2.611, 0.058, 1.445], [10.251, 9.239, 0.925], [7.667, 6.049, 1.801], [7.131, 5.22, 9.552]], "O": [[8.731, 1.95, 5.057], [7.119, 2.906, 2.967], [1.071, 7.402, 8.11], [3.637, 8.246, 9.985], [5.639, 8.301, 8.051], [5.375, 3.363, 8.335], [7.026, 10.179, 4.769], [6.67, 1.174, 8.002], [5.955, 7.459, 0.3], [4.585, 1.441, 2.546], [1.127, 9.581, 6.287], [8.415, 7.694, 9.919], [4.757, 5.803, 8.472], [8.483, 0.615, 2.356], [1.753, 9.733, 8.985], [5.336, 5.064, 5.792], [0.435, 3.276, 5.807], [1.931, 3.283, 2.587], [1.857, 5.002, 7.607], [1.562, 2.208, 8.063], [9.725, 9.346, 8.337], [0.175, 10.093, 3.678], [7.883, 3.464, 7.606], [0.001, 6.289, 2.719], [4.611, 9.197, 3.128], [2.48, 5.637, 3.568], [8.74, 8.263, 5.722], [9.631, 2.452, 0.923], [2.696, 0.066, 4.25], [1.508, 7.948, 4.236], [3.999, 7.491, 6.105], [2.139, 7.467, 1.722], [9.709, 5.24, 8.512], [6.326, 7.742, 4.985], [10.241, 6.171, 6.158], [5.504, 10.05, 9.918], [8.444, 5.961, 4.356], [4.892, 4.151, 0.456]], "Si": [[1.36, 9.504, 4.624], [8.11, 5.059, 8.159], [9.156, 9.144, 9.907], [8.708, 6.615, 5.851], [4.858, 3.708, 5.07], [3.644, 0.062, 2.787], [5.509, 4.656, 9.348], [9.483, 9.626, 2.464], [1.506, 6.825, 3.064], [0.57, 5.928, 7.61], [6.447, 2.669, 7.34], [6.679, 0.769, 9.623], [7.61, 8.678, 4.618], [0.897, 8.981, 7.832], [8.378, 1.468, 0.916], [7.385, 6.595, 0.262], [2.927, 4.021, 3.601], [8.716, 6.683, 2.89], [5.177, 8.472, 9.596]], "Sr": [[9.891, 3.543, 3.444], [4.749, 9.704, 5.734], [9.673, 1.578, 7.284], [1.607, 2.276, 0.272], [5.155, 6.848, 2.885]], "Ta": [[2.04, 8.964, 0.469], [5.57, 2.941, 1.896], [5.419, 6.667, 6.844]], "Ti": [[1.892, 3.373, 6.721], [7.231, 1.654, 4.396]]}}, "run_times": ["a learned potential's quench at 7 K/ps in LAMMPS, 4 melts to a run, 4 runs (399 to 401 atoms): 3,004 to 3,217 s each on 4 vCPUs (Intel Xeon).", "a learned potential's quench of 6 small cells in LAMMPS (78 atoms): 333 s on 4 vCPUs (AMD EPYC).", "r²SCAN relaxation, 6 runs (76 to 80 atoms): 40 to 167 s each on 16 vCPUs (Intel Xeon).", "r²SCAN single point, 6 runs (76 to 80 atoms): 9 to 14 s each on 16 vCPUs (Intel Xeon).", "HSE06 single point, 6 runs (76 to 80 atoms): 20 to 31 s each on 16 vCPUs (Intel Xeon)."]}